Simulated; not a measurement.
{"material": "Im-3m Fe(110) on P-4m2 InGaAs₂(100) [zincblende (110)]", "family": "metals on semiconductors and insulators", "design": {"substrate": "InGaAs2", "film": "Fe", "fit": 1}, "method": "One abrupt interface between two stoichiometric slabs in vacuum, at 0 K, with the film strained to the substrate. Indices are on the axes of each space group's standard setting. Each crystal was relaxed beforehand in r²SCAN+rVV10 in VASP. The learned potential PET-MAD ranked its faces and endings, and with D3 chose the arrangement, and but for magnetic metals and some other magnets set the film's thinning and inner displacements and each slab's far face, which DFT holds as they are. r²SCAN+rVV10 in our DFT code (PAW, 480 eV, dipole correction) relaxed up to 6 Å on each side of the interface, and the same atoms of each slab alone, for up to three pairs of endings. The values are those of the pair with the highest work of separation less the cost of its two cuts, which is the potential's less what the bare slabs gain in DFT. Band edges are those of the unstrained bulk crystals in HSE06, plus any spin–orbit shift from r²SCAN in VASP, lined up by the atoms' potentials in each slab's middle, and followed to the interface along any field there.", "check_against_measurements": {"summary": "The barriers were compared with published measurements on 249 pairs, whatever face was measured and with a pair's two barriers related by its measured gap, and were 0.45 eV off for electrons and 0.53 for holes (root mean square), with the largest misses on wide gaps. Their differences between two substrates under one metal beat predicting none, though for electrons only narrowly without the gaps of over 5 eV, but those between two metals on one substrate didn't: they were 0.44 eV off against 0.38, though 70% of those measured at 0.2 eV or more had the right sign. The works were compared with those of 62 pairs, mostly from liquid drops on ceramics or glass and then raised by 28% (the median by which the solid metals' calculated surface energies exceed their liquids' measured surface tensions), and were 0.76 J/m² too high on average, most of all on nitrides, SiC and diamond, and their differences were worse than predicting none (1.04 against 0.54 J/m²). The dipole is unchecked. Where two metals' barriers were calculated to differ by 0.65 eV or more, the measured difference was typically a third of that, so a ranking of metals is the calculation's, and may not hold in real contacts. The 25 electron barriers that were calculated at 0.6 eV or less, with 1.5 eV or more for holes, were 0.5 eV too low on average. About a fifth of the library was added after this comparison: most of its magnets, ordered alloys and semimetals, every crystal of over 24 atoms, and those with Pr, Nd or a noble gas. Eleven electron barriers with those metals, seven of them Cr's, were then 0.77 eV off, or 0.43 without Cr on BN, which was 2.2 eV too low. Three more were stopped unfinished.", "properties": {"electron barrier": {"bar": "missed, with an error in a change of substrate of 0.63 eV, against a bar of 0.40 and 1.31 for predicting no change", "least_change_taken_as_resolved": "0.65 eV"}, "hole barrier": {"bar": "missed, with an error in a change of substrate of 0.80 eV, against a bar of 0.40 and 1.71 for predicting no change", "least_change_taken_as_resolved": "0.8 eV"}}, "failed": {"a barrier's change between two metals on one substrate": "an error of 0.44 eV, against a bar of 0.40 and 0.38 for predicting no change", "work of separation": "an error in a change of 1.04 J/m², against a bar of 0.45 and 0.54 for predicting no change"}}, "known_limit": "Against measurements of liquid metals on crystals with a gap, this method's works of separation did worse than predicting no change. They are those of ideal, clean faces, and can be many times the measured ones, above all on diamond, SiC and nitrides.", "warnings": ["Under this face, InGaAs₂'s ordered cell has planes with unlike shares of In and Ga, where a random alloy's are alike. So its bare levels and the values belong to this ordering and ending, and needn't be the alloy's.", "InGaAs₂ is a small ordered cell, which stands for a crystal whose mixed atoms are usually disordered. Its gap and band edges may differ from a random one's by a few tenths of an eV.", "Nothing tests how far the two crystals would react in time, or whether this interface could be grown. Other faces, endings or oxygen contents can give very different values."], "caution": "Some of these results are doubtful; see the notes after them.", "substrate": {"formula": "InGaAs2", "space_group": "P-4m2", "lattice_lengths_A": [4.129, 4.129, 5.929], "face": "(100)", "cells_in_the_ending": 1, "outer_planes_before_relaxing": "GaAs, InAs at 2.1 Å", "on_the_relaxed_bare_face": "each element's outermost atom lies at a depth of 0.0 Å for As, 0.8 Å for Ga and 2.2 Å for In", "hse06_gap_eV": 0.56, "r2scan_rvv10_gap_without_spin_orbit_coupling_eV": 0.33, "spin_orbit_coupling_included": true, "bare_ionisation_energy_eV": 5.18, "bare_electron_affinity_eV": 4.62}, "film": {"formula": "Fe", "space_group": "Im-3m", "lattice_lengths_A": [2.855, 2.855, 2.855], "face": "(110)", "cells_in_the_ending": 1, "outer_planes_before_relaxing": "Fe, Fe at 2.0 Å", "note": "The lattice lengths are the unstrained crystal's, and the bare levels the strained film's.", "bare_work_function_eV": 4.75}, "fit": "4 cells of Fe(110) on 1 of InGaAs₂(100), with [1-10] along [010], in 24.5 Å² and 48 atoms; the film is strained by +3.8% and +2.3% in the plane and −3.4% along its normal", "values": {"electron_barrier_eV": -0.13, "hole_barrier_eV": 0.69, "work_of_separation_J_per_m2": 2.47, "shortest_distance_across_A": 2.38, "interface_dipole_eV": 0.26}, "standard_errors": {"electron_barrier_eV": 0.2, "hole_barrier_eV": 0.2, "interface_dipole_eV": 0.2}, "definitions": {"electron_barrier_eV": "The substrate's conduction edge less the Fermi level.", "hole_barrier_eV": "The Fermi level less the substrate's valence edge.", "work_of_separation_J_per_m2": "The energy to part the interface into two relaxed slabs, with the film still strained.", "shortest_distance_across_A": "The shortest distance between an atom of the substrate and one of the film.", "interface_dipole_eV": "How far joining raises the film's levels against the substrate's, from where a common vacuum level puts them.", "standard_errors": "Rough allowances for tied endings, a field in a slab, charge in r²SCAN's bands or a semimetal's gap on the k-mesh. They aren't statistical, and leave out the method's own error."}, "search": ["the learned potential PET-MAD, with D3's dispersion, relaxed 32 placings of 2 pairs of endings, and has a work of separation of 3.06 J/m² for this one", "InGaAs₂ ends, before relaxing and in one cell of its face, in GaAs, InAs at 2.1 Å", "InGaAs₂'s indices are on its ordered cell's axes, and its (100) is the (110) face of its parent zincblende", "the potential has no spin, and was given Cr in place of Fe", "in the search, ferromagnetic Fe kept its bulk's structure throughout"], "other_endings": ["in the same DFT with InGaAs₂ ending in InAs, GaAs at 2.1 Å, which ranks 0.10 J/m² behind: electron barrier −0.17 eV, hole barrier 0.73 eV, dipole +0.52 eV and work of separation 2.37 J/m², with a bare ionisation energy of 4.96 eV for InGaAs₂ and Fe–As nearest across (its joined cell's furthest atom, of As, moved 0.26 Å; less sure, for charge in r²SCAN's own bands and a negative barrier)"], "bonding": "shortest distance across 2.38 Å (Fe–As, the film's atom first); contacts within 1.17 times their covalent radii and 0.7 Å of both atoms' shortest: Fe–As 16.3 per nm² at 2.38–2.75 Å, Fe–Ga 16.3 per nm² at 2.42–2.80 Å", "structure": {"cell_A": [[4.129, 0.0, 0.0], [0.0, 5.929, 0.0], [0.0, 0.0, 48.0]], "symbols": "In As Ga As In As Ga As In As Ga As In As Ga As In As Ga As In As Ga As Fe Fe Fe Fe Fe Fe Fe Fe Fe Fe Fe Fe Fe Fe Fe Fe Fe Fe Fe Fe Fe Fe Fe Fe", "substrate_atoms": 24, "positions_from_the_learned_potential_A": [[4.12, 5.51, 7.27], [2.06, 4.1, 6.63], [2.07, 2.98, 8.83], [0.0, 1.6, 8.87], [0.0, 5.92, 10.97], [2.06, 4.31, 10.94], [2.06, 2.96, 13.02], [0.0, 1.6, 13.02], [0.0, 0.0, 15.08], [2.06, 4.33, 15.08], [2.06, 2.96, 17.14], [0.0, 1.6, 17.14], [0.0, 0.0, 19.21], [2.06, 4.33, 19.21], [2.06, 2.96, 21.27], [0.0, 1.6, 21.27], [0.0, 0.0, 23.34], [2.06, 4.33, 23.34], [2.07, 2.95, 25.36], [0.0, 1.6, 25.43], [4.13, 5.92, 27.47], [2.06, 4.31, 27.43], [2.07, 3.28, 29.62], [4.12, 1.46, 29.73], [2.06, 0.12, 41.37], [2.06, 4.57, 39.42], [2.06, 0.12, 37.47], [2.06, 4.57, 35.52], [2.06, 0.12, 33.57], [2.06, 4.57, 31.62], [0.0, 1.6, 41.37], [0.0, 0.12, 39.42], [0.0, 1.6, 37.47], [0.0, 0.12, 35.52], [0.0, 1.6, 33.57], [0.0, 0.12, 31.62], [2.06, 3.08, 41.37], [2.06, 1.6, 39.42], [2.06, 3.08, 37.47], [2.06, 1.6, 35.52], [2.06, 3.08, 33.57], [2.06, 1.6, 31.62], [0.0, 4.57, 41.37], [0.0, 3.08, 39.42], [0.0, 4.57, 37.47], [0.0, 3.08, 35.52], [0.0, 4.57, 33.57], [0.0, 3.08, 31.62]], "relaxed_positions_A": [[4.12, 5.51, 7.27], [2.06, 4.1, 6.63], [2.07, 2.98, 8.83], [0.0, 1.6, 8.87], [0.0, 5.92, 10.97], [2.06, 4.31, 10.94], [2.06, 2.96, 13.02], [0.0, 1.6, 13.02], [0.0, 0.0, 15.08], [2.06, 4.33, 15.08], [2.06, 2.96, 17.14], [0.0, 1.6, 17.14], [0.0, 0.0, 19.21], [2.06, 4.33, 19.21], [2.06, 2.96, 21.27], [0.0, 1.6, 21.27], [0.0, 0.0, 23.34], [2.06, 4.33, 23.34], [2.06, 2.95, 25.39], [0.0, 1.59, 25.43], [4.13, 5.92, 27.51], [2.06, 4.32, 27.44], [2.06, 3.26, 29.64], [4.13, 1.49, 29.69], [2.06, 0.12, 41.35], [2.06, 4.56, 39.4], [2.06, 0.12, 37.45], [2.06, 4.57, 35.51], [2.06, 0.13, 33.55], [2.06, 4.62, 31.65], [0.0, 1.6, 41.35], [0.0, 0.12, 39.4], [0.0, 1.6, 37.45], [0.0, 0.12, 35.51], [-0.0, 1.61, 33.52], [0.0, 0.05, 31.59], [2.06, 3.08, 41.35], [2.06, 1.6, 39.4], [2.06, 3.08, 37.45], [2.06, 1.61, 35.51], [2.06, 3.07, 33.53], [2.06, 1.5, 31.51], [0.0, 4.56, 41.35], [0.0, 3.08, 39.4], [0.0, 4.56, 37.45], [0.0, 3.08, 35.51], [-0.0, 4.56, 33.55], [0.0, 3.19, 31.53]], "largest_force_eV_per_A": 0.066}, "notes_on_the_results": {"warnings": ["The Fermi level has reached r²SCAN's own conduction band, whose carriers hold it back, so the barriers are less sure. The edges are read just behind the relaxed atoms.", "A negative barrier's size isn't reliable, since the edges were corrected after the charge had settled, and the k-mesh misses the band's extremum. It means that there is little or no barrier, and that the other is about the gap."]}, "run_times": ["structure search with the learned potential PET-MAD and D3 (48 atoms): 98 s on 16 vCPUs (AMD EPYC).", "r²SCAN+rVV10 potentials and edges of a bulk crystal in our DFT code (4 atoms): 6 s on 16 vCPUs (AMD EPYC).", "HSE06 band edges of a bulk crystal in our DFT code (4 atoms): 7 s on 16 vCPUs (AMD EPYC).", "r²SCAN+rVV10 relaxation of a slab in our DFT code, 6 runs (24 to 48 atoms): 19 to 2,179 s each on 16 vCPUs (AMD EPYC, Intel Xeon).", "r²SCAN+rVV10 single point of a slab in our DFT code, 5 runs (24 to 48 atoms): 30 to 563 s each on 16 vCPUs (AMD EPYC, Intel Xeon)."]}